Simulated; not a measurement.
{"reaction": "HfCl4 + SiCl2 → Hf(SiCl3)Cl3", "what": "Insertion in the gas: SiCl2 inserts into the Hf–Cl bond.", "about": "One reaction of two uncharged molecules in the gas. The first is a precursor for atomic layer or chemical vapour deposition, a fragment of one or the product of its earlier exchanges, and the other a co-reactant, etchant, by-product or radical that it may meet. Such reactions run where doses overlap, and are only analogues of those on a surface. The reaction was listed by rule, so the same pair may react faster in another way, and its molecules may never have been made. Each is taken as a monomer, though some, such as BH3 and many of Al's, dimerise. Formulas show which atoms are joined, and no multiple bonds.", "method": {"program": "PySCF 2.15.1, in Gaussian basis sets with density fitting. Elements beyond Kr have scalar-relativistic core potentials, and lighter ones no relativity.", "search": "The learned potential OrbMol-v2 searched each molecule's shapes, conformers and spins. It sought the path from random guesses with the bonds half made, and by drawing the free molecules together, and followed each saddle down on both sides. Isomers of one complex are taken to interconvert freely.", "structures": "The lowest few forms of each molecule and the lowest path's saddles were relaxed in ωB97X-D3(BJ), in def2-TZVP with def2-SVP on C and H. So were that path's intermediates, and the reactants' complex and the deepest one where the potential binds them by over 34 kJ/mol, in one whole spin. That functional also gave the harmonic vibrations (by finite differences), the dipoles, the Mayer bond orders and the Hirshfeld charges, whose free atoms are spherical, spin-restricted Hartree–Fock ones.", "energies": "Single points on those structures in def2-TZVPD, with no counterpoise correction. ωB97M-V is the main method, and each molecule has the spin that is lowest in it. Open shells are unrestricted, and so is a singlet saddle, pair's complex or molecule with a partly filled d shell, where ωB97X-D3(BJ) finds that lower. Those states were tested for stability only in that functional, from which the others start. The d⁰ molecules of Cr, Ru and Os were tested too, unless a doubt says otherwise, but are taken as open shells only where all four functionals prefer that by 8 kJ/mol or more, since exact exchange favours it. Other singlet molecules are restricted and untested. r²SCAN has no exact exchange, and usually puts barriers too low. Spin–orbit coupling is left out, but for the levels of free O, OH and halogen atoms, which are from separate first-order PBE0 runs in our DFT code.", "CCSD(T)": "On restricted Hartree–Fock orbitals with a frozen core, in def2-TZVPP, plus MP2's change on going to def2-QZVPP. It isn't extrapolated to a complete basis. Transition metals' outer s and p shells, and the d shells of Ga to Br and In to I, are correlated in these valence bases with no counterpoise correction, which overbinds their saddles and complexes (by up to 26 kJ/mol, or 39%, in a few tests in MP2).", "thermal_terms": "Ideal gases at 1 bar, of rigid rotors with unscaled harmonic vibrations, each in one conformer. The entropy of modes under about 100 cm⁻¹ is damped by Grimme's formula. All the methods share these terms.", "rates": "Transition-state theory from the free reactants over each saddle, with Eckart's tunnelling. That is in series with their meeting, as hard spheres 5 Å across, and with the products' parting, by detailed balance with such a meeting (or for a single product, with its falling apart at kT/h). They're forward rates, in the limit of high pressure, with any complex in a steady state. An error of 10 kJ/mol changes one eightfold at 300 °C. The shared entropies' error can be tenfold too, and isn't in the spread."}, "known_errors": ["Against measurements on small molecules, ωB97M-V missed three of our five marks. Its reaction enthalpies are off by 7 kJ/mol on average (8%) in 27 cases with no transition metal, which passed, and by 20 (24%) in 14 with one, which missed. Its 16 rates of abstraction are off threefold on average, which passed. Its 12 other rates are off twentyfold, and their changes between like cases by 106%, which missed. The worst are its only two of transition metals: Ti(NMe2)4 with NH3 is ten million times too slow, for no known reason, and Fe(CO)4 with H2, which changes spin, 20,000 times too fast. Its 20 activation energies are off by 7 kJ/mol (42%), which missed. In that order CCSD(T), which lacks that Ti case, is off by 6%, 16%, elevenfold, eightfold and 21%. Four more cases have no calculated rate. Nearly all the rates are of silanes and germanes, and none is of Mo, W, Ru, Rh or Ir, nor of an exchange between centres, a silylation, an addition to an oxo or a transfer of O.", "In 47 random cases with a rate, most of them small, a separate search from other random starts gave one over ten times higher in 1 (2%), by 300,000 times, and over ten times lower in 2.", "DFT refines only the potential's lowest saddle for a stage, unless that fails. "], "molecules": {"HfCl4": {"spin": "singlet", "reacting_bonds": ["Hf–Cl 2.31 Å, order 1.17"], "charges_e": ["Hf +0.66"], "dipole_D": 0.0, "symmetry_number": 12}, "SiCl2": {"spin": "singlet", "dipole_D": 0.89, "symmetry_number": 2}, "Hf(SiCl3)Cl3": {"spin": "singlet", "reacting_bonds": ["Hf–Si 2.65 Å, order 0.76", "Si–Cl 2.19 Å, order 0.85"], "charges_e": ["Hf +0.53", "Si +0.20"], "dipole_D": 1.22, "symmetry_number": 1}}, "the_parted_bond_in_the_product": "Hf–Cl 2.67 Å, order 0.43", "reaction_enthalpy_at_298_K_kJ_mol": {"ωB97M-V": -31.3, "PW6B95-D3(BJ)": -42.5, "PBE0-D3(BJ)": -53.1, "r²SCAN-D4": -49.4, "CCSD(T)": -35.9, "range": "21.8 kJ/mol, 51% of their mean size", "signs": "agree"}, "of_which_zero_point_kJ_mol": 5.1, "reaction_entropy_at_298_K_J_mol_K": -157.0, "ωB97M-V_reaction_free_energy_at_1_bar_kJ_mol": {"100 °C": 28.2, "200 °C": 45.2, "300 °C": 62.0, "400 °C": 78.8}, "paths": [{"whole_spin": "singlet", "tries": 64, "path": "The lowest found. A lower one may exist.", "stages": [{"no_barrier": "On the potential the free reactants can fall together into the product with no barrier. ωB97X-D3(BJ) single points at 18 places on that approach, from +1 to -73 kJ/mol over those molecules in their lowest spins, show none over 4 kJ/mol, though one between two of them wouldn't show, and that functional and basis tend to bind more than ωB97M-V does."}], "lowest_complexes_found": [{"what": "the reactants' complex", "enthalpy_over_the_free_reactants_at_298_K_kJ_mol": {"ωB97M-V": -69.7, "PW6B95-D3(BJ)": -76.8, "PBE0-D3(BJ)": -70.7, "r²SCAN-D4": -64.6, "range": "12.2 kJ/mol, 17% of their mean size", "signs": "agree"}, "entropy_at_298_K_J_mol_K": -178.6, "parting": ["Hf–Cl 2.66 Å, order 0.41"], "forming": ["Hf–Si 3.26 Å, order 0.00", "Si–Cl 2.24 Å, order 0.85"], "other_bonds_between_the_two": ["Hf–Cl 2.66 Å, order 0.41", "Hf–Cl 2.66 Å, order 0.41"], "charge_on_the_first_reactants_atoms_e": -0.12}]}], "rates": {"no_saddle": "The methods enter only by the reaction's free energy, so their agreement says nothing of the rate's error.", "°C": [100, 200, 300, 400], "log10_rate_constant_cm3_per_molecule_and_s": {"ωB97M-V": [-10.4, -11.2, -11.7, -12.0], "PW6B95-D3(BJ)": [-9.7, -10.1, -10.7, -11.1], "PBE0-D3(BJ)": [-9.6, -9.6, -9.9, -10.4], "r²SCAN-D4": [-9.6, -9.7, -10.1, -10.6], "CCSD(T)": [-9.9, -10.7, -11.3, -11.6], "range": [0.8, 1.6, 1.8, 1.6]}, "ωB97M-V_log10_chance_per_collision": [-0.8, -1.6, -2.2, -2.5], "ωB97M-V_limited_at_300_°C_by": "the product's own free energy, as it can't fall apart faster than kT/h, so this is only a ceiling"}, "doubts": ["A single product has to lose its energy in collisions, so at a reactor's low pressure the rate can be far lower, or the product may fall apart in another way."], "notes_on_the_results": {"doubts": ["In the product the parted bond is only 0.36 Å longer than it was, so some of it remains, as a bridge or as in a σ complex."]}, "run_times": ["search over shapes, conformers and spins, with the learned potential OrbMol-v2, 3 runs (3 to 8 atoms): 10 to 17 s each on 4 vCPUs (AMD EPYC, Intel Xeon).", "ωB97X-D3(BJ) relaxations and vibrations, and single points in four functionals, in PySCF (5 atoms): 181 s on 8 vCPUs (AMD EPYC).", "ωB97X-D3(BJ) relaxations and vibrations, and single points in four functionals, in PySCF (3 atoms): 74 s on 4 vCPUs (AMD EPYC).", "ωB97X-D3(BJ) relaxations and vibrations, and single points in four functionals, in PySCF (8 atoms): 594 s on 16 vCPUs (AMD EPYC).", "search for a reaction's path, with the learned potential OrbMol-v2 (8 atoms): 157 s on 16 vCPUs (AMD EPYC).", "ωB97X-D3(BJ) single points along a path, in PySCF (8 atoms): 179 s on 16 vCPUs (AMD EPYC).", "ωB97X-D3(BJ) relaxation of a complex, its vibrations, and single points in four functionals, in PySCF (8 atoms): 475 s on 16 vCPUs (AMD EPYC).", "CCSD(T) in a triple-zeta basis, and MP2 in that and a quadruple-zeta one, in PySCF (5 atoms): 256 s on 8 vCPUs (AMD EPYC).", "CCSD(T) in a triple-zeta basis, and MP2 in that and a quadruple-zeta one, in PySCF (3 atoms): 32 s on 4 vCPUs (AMD EPYC).", "CCSD(T) in a triple-zeta basis, and MP2 in that and a quadruple-zeta one, in PySCF (8 atoms): 1,392 s on 16 vCPUs (AMD EPYC)."]}